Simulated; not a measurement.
{"series": "Paramagnetic interstitials in bixbyite In₂O₃, at the charge +1", "what_changes": "what is there (a small v is a vacancy)", "about": "These values are gathered from the members' own records, and the series may have further members that aren't given here. A pair of members is compared in the methods that have both. The methods disagree on it if two put it in opposite orders, each by more than any stated margin, and it's otherwise too close to tell if one is within that margin. Signs are counted likewise. A percentage is null where the mean size is within the margin. Agreement between methods doesn't show that they're right.", "quantities": [{"quantity": "the principal hyperfine coupling of ¹¹⁵In, for the shell and along the axis where it's largest in HSE06, in MHz", "methods_and_checks": ["These are calculated by DFT in VASP, in HSE06, a dielectric-dependent PBE0, r²SCAN and PBEsol, all at HSE06's static structure, with no spin–orbit coupling. Even in the hybrids, a small isotropic part can be off by tens of per cent or more for that reason, as each record's tests on radicals show. Each cell has one k-point. For the same spin density a coupling goes as 1/S. Against measured couplings, HSE06's median error in size was 7% for nuclei other than transition-metal guests' own, which passed our check, and 39% for those, which missed it: d³ and d⁵ ions were too small, and the d⁷ and d⁸ ions of Co, Ni and Cu too large."], "members": [{"member": "N_i, S = 1", "HSE06": 39.8, "DD-PBE0": 41.2, "r²SCAN": 38.4, "PBEsol": 81.5}, {"member": "O_i, S = 1/2", "HSE06": -39.1, "DD-PBE0": -38.4, "r²SCAN": -48.8, "PBEsol": -46.2}], "agreement": {"margin": 1.0, "all methods": {"on_each_member's_sign": {"agree": 2, "disagree": 0}, "on_each_pair's_order": {"agree": 1, "disagree": 0}}, "DD-PBE0 against HSE06": {"on_each_member's_sign": {"agree": 2, "disagree": 0}, "on_each_pair's_order": {"agree": 1, "disagree": 0}, "mean_difference": 1.05, "mean_absolute_difference_as_percent_of_the_mean_size": 2.7, "mean_absolute_difference_in_changes_between_members_as_percent_of_their_mean_size": 0.9}, "r²SCAN against HSE06": {"on_each_member's_sign": {"agree": 2, "disagree": 0}, "on_each_pair's_order": {"agree": 1, "disagree": 0}, "mean_difference": -5.55, "mean_absolute_difference_as_percent_of_the_mean_size": 14.1, "mean_absolute_difference_in_changes_between_members_as_percent_of_their_mean_size": 10.5}, "PBEsol against HSE06": {"on_each_member's_sign": {"agree": 2, "disagree": 0}, "on_each_pair's_order": {"agree": 1, "disagree": 0}, "mean_difference": 17.3, "mean_absolute_difference_as_percent_of_the_mean_size": 61.9, "mean_absolute_difference_in_changes_between_members_as_percent_of_their_mean_size": 61.9}}}, {"quantity": "the principal hyperfine coupling of ¹⁷O, for the shell and along the axis where it's largest in HSE06, in MHz", "methods_and_checks": ["These are calculated by DFT in VASP, in HSE06, a dielectric-dependent PBE0, r²SCAN and PBEsol, all at HSE06's static structure, with no spin–orbit coupling. Even in the hybrids, a small isotropic part can be off by tens of per cent or more for that reason, as each record's tests on radicals show. Each cell has one k-point. For the same spin density a coupling goes as 1/S. Against measured couplings, HSE06's median error in size was 7% for nuclei other than transition-metal guests' own, which passed our check, and 39% for those, which missed it: d³ and d⁵ ions were too small, and the d⁷ and d⁸ ions of Co, Ni and Cu too large."], "members": [{"member": "N_i, S = 1", "HSE06": -64.8, "DD-PBE0": -63.1, "PBEsol": -45.3}, {"member": "O_i, S = 1/2", "HSE06": -241.0, "DD-PBE0": -238.0, "r²SCAN": -253.0, "PBEsol": -184.0}]}]}